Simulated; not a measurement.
{"material": "ZrIr", "structure_type": "space group Cmcm", "space_group": "Cmcm (63)", "method": "Plane-wave PAW DFT, on a perfect, fully ordered crystal. r²SCAN, PBEsol and RPBE each relaxed it at 0 K within its space group, and searched its primitive cell for a lower electronic or magnetic state. Each keeps its own lattice. The main method is r²SCAN, whose lattice and moments any further method takes, with no such search. Spin–orbit coupling is left out unless it's named. The values are thermal means at 295 K over the interpolated bands' Fermi surface, of both spins. ρλ is the resistivity times the mean free path if every state has the same path, and at equal specularity and reflection a lower one usually means that walls and grain boundaries cost less. Its mean is that of the mean conductivity. The ballistic conductance is per area of the named plane. Sheets are counted in the double-zone scheme where the space group sticks bands together. These values have no lab check of their own.", "conventional_cell_by_method": {"r²SCAN": {"a_A": 3.4119, "b_A": 19.7281, "c_A": 4.3497}, "PBEsol": {"a_A": 3.3939, "b_A": 19.533, "c_A": 4.3212}, "RPBE": {"a_A": 3.4452, "b_A": 19.8764, "c_A": 4.3951}}, "primitive_cell_in_r²SCAN": {"vectors_A": [[1.7059, -9.8641, 0.0], [1.7059, 9.8641, 0.0], [0.0, 0.0, 4.3497]], "fractional_sites": [["Zr", 0.9389, 0.0611, 0.25], ["Zr", 0.0611, 0.9389, 0.75], ["Zr", 0.1951, 0.8049, 0.25], ["Zr", 0.8049, 0.1951, 0.75], ["Ir", 0.5565, 0.4435, 0.25], ["Ir", 0.4435, 0.5565, 0.75], ["Ir", 0.3321, 0.6679, 0.25], ["Ir", 0.6679, 0.3321, 0.75]]}, "by_method": {"r²SCAN": {"rho_lambda_1e-16_ohm_m2": {"along a": 9.62, "along b": 47.2, "along c": 20.6, "mean": 17.3}, "ballistic_conductance_1e15_S_m2": {"(001)": 0.357, "(100)": 0.613, "(010)": 0.21, "(110)": 0.606, "(101)": 0.552, "(011)": 0.351, "(111)": 0.548, "mean over all planes": 0.434}, "area_of_both_spins_per_A2": 17.7, "mean_speed_1e5_m_s": 6.43, "states_per_eV_and_atom": 0.334}, "PBEsol": {"rho_lambda_1e-16_ohm_m2": {"along a": 9.53, "along b": 40.9, "along c": 19.7, "mean": 16.7}, "ballistic_conductance_1e15_S_m2": {"(001)": 0.374, "(100)": 0.625, "(010)": 0.236, "(110)": 0.618, "(101)": 0.567, "(011)": 0.368, "(111)": 0.563, "mean over all planes": 0.45}, "area_of_both_spins_per_A2": 18.4, "mean_speed_1e5_m_s": 6.07, "states_per_eV_and_atom": 0.359}, "RPBE": {"rho_lambda_1e-16_ohm_m2": {"along a": 9.86, "along b": 44.2, "along c": 20.6, "mean": 17.4}, "ballistic_conductance_1e15_S_m2": {"(001)": 0.357, "(100)": 0.602, "(010)": 0.221, "(110)": 0.595, "(101)": 0.546, "(011)": 0.352, "(111)": 0.542, "mean over all planes": 0.432}, "area_of_both_spins_per_A2": 17.6, "mean_speed_1e5_m_s": 5.9, "states_per_eV_and_atom": 0.371}, "r²SCAN with spin–orbit coupling": {"rho_lambda_1e-16_ohm_m2": {"along a": 9.92, "along b": 53.9, "along c": 22.1, "mean": 18.2}, "ballistic_conductance_1e15_S_m2": {"(001)": 0.336, "(100)": 0.592, "(010)": 0.184, "(110)": 0.585, "(101)": 0.526, "(011)": 0.33, "(111)": 0.523, "mean over all planes": 0.412}, "area_of_both_spins_per_A2": 16.8, "mean_speed_1e5_m_s": 5.94, "states_per_eV_and_atom": 0.352}, "LAK": {"rho_lambda_1e-16_ohm_m2": {"along a": 9.53, "along b": 52.5, "along c": 21.1, "mean": 17.5}, "ballistic_conductance_1e15_S_m2": {"(001)": 0.348, "(100)": 0.614, "(010)": 0.192, "(110)": 0.607, "(101)": 0.55, "(011)": 0.342, "(111)": 0.546, "mean over all planes": 0.428}, "area_of_both_spins_per_A2": 17.5, "mean_speed_1e5_m_s": 6.53, "states_per_eV_and_atom": 0.327}, "TASK": {"rho_lambda_1e-16_ohm_m2": {"along a": 9.53, "along b": 48.0, "along c": 20.4, "mean": 17.2}, "ballistic_conductance_1e15_S_m2": {"(001)": 0.36, "(100)": 0.617, "(010)": 0.207, "(110)": 0.61, "(101)": 0.558, "(011)": 0.354, "(111)": 0.554, "mean over all planes": 0.437}, "area_of_both_spins_per_A2": 17.8, "mean_speed_1e5_m_s": 6.99, "states_per_eV_and_atom": 0.31}, "HSE06": {"rho_lambda_1e-16_ohm_m2": {"along a": 9.92, "along b": 59.6, "along c": 22.3, "mean": 18.5}, "ballistic_conductance_1e15_S_m2": {"(001)": 0.328, "(100)": 0.588, "(010)": 0.175, "(110)": 0.581, "(101)": 0.525, "(011)": 0.322, "(111)": 0.522, "mean over all planes": 0.406}, "area_of_both_spins_per_A2": 16.6, "mean_speed_1e5_m_s": 7.23, "states_per_eV_and_atom": 0.282}}, "mean_rho_lambda": {"range_across_methods_as_percent_of_their_mean": 10.0, "over_copper's_in_the_same_functional": {"r²SCAN": 2.63, "PBEsol": 2.55, "RPBE": 2.51, "r²SCAN with spin–orbit coupling": 2.77, "LAK": 2.66, "TASK": 2.61, "HSE06": 2.8}}, "sheets_in_r²SCAN_at_0_K_with_at_least_1_percent_of_the_area": [{"copies": 1, "form": "open", "percent_of_the_area": 20.0, "mean_speed_1e5_m_s": 6.27}, {"copies": 1, "form": "open", "percent_of_the_area": 20.0, "mean_speed_1e5_m_s": 6.91}, {"copies": 1, "form": "open", "percent_of_the_area": 18.0, "mean_speed_1e5_m_s": 7.3}, {"copies": 1, "form": "closed, around holes", "percent_of_the_area": 13.0, "mean_speed_1e5_m_s": 7.12}, {"copies": 2, "form": "open", "percent_of_the_area": 11.0, "mean_speed_1e5_m_s": 6.47}, {"copies": 4, "form": "open", "percent_of_the_area": 18.0, "mean_speed_1e5_m_s": 4.49}], "percent_of_the_projected_states_within_0.1_eV_of_the_Fermi_level_in_r²SCAN": {"Zr s": 9, "Zr p": 5, "Zr d": 40, "Ir s": 6, "Ir p": 9, "Ir d": 30}, "run_times": ["r²SCAN relaxation of the crystal, with a search for lower electronic states, in the DFT code (8 atoms): 349 s on 32 vCPUs (AMD EPYC).", "PBEsol relaxation of the crystal, with a search for lower electronic states, in the DFT code (8 atoms): 236 s on 32 vCPUs (Intel Xeon).", "RPBE relaxation of the crystal, with a search for lower electronic states, in the DFT code (8 atoms): 319 s on 32 vCPUs (Intel Xeon).", "r²SCAN Fermi surface, in the DFT code (8 atoms): 136 s on 16 vCPUs (Intel Xeon 6975P-C).", "PBEsol Fermi surface, in the DFT code (8 atoms): 49 s on 16 vCPUs (Intel Xeon).", "RPBE Fermi surface, in the DFT code (8 atoms): 66 s on 16 vCPUs (Intel Xeon).", "r²SCAN with spin–orbit coupling Fermi surface, in the DFT code (8 atoms): 243 s on 16 vCPUs (Intel Xeon).", "LAK Fermi surface, in the DFT code (8 atoms): 104 s on 16 vCPUs (Intel Xeon).", "TASK Fermi surface, in the DFT code (8 atoms): 55 s on 16 vCPUs (AMD EPYC).", "HSE06 Fermi surface, in the DFT code (8 atoms): 313 s on 16 vCPUs (Intel Xeon)."]}